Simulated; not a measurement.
{"material": "P2₁/m Nb₂Se₃(10-1) on I4₁/amd SrCu₂O₂(100)", "family": "metals on semiconductors and insulators", "design": {"substrate": "SrCu2O2", "film": "Nb2Se3", "fit": 1}, "method": "One abrupt interface between two stoichiometric slabs in vacuum, at 0 K, with the film strained to the substrate. Indices are on the axes of each space group's standard setting. Each crystal was relaxed beforehand in r²SCAN+rVV10 in VASP. The learned potential PET-MAD ranked its faces and endings, and with D3 chose the arrangement, and but for magnetic metals and some other magnets set the film's thinning and inner displacements and each slab's far face, which DFT holds as they are. r²SCAN+rVV10 in our DFT code (PAW, 480 eV, dipole correction) relaxed up to 6 Å on each side of the interface, and the same atoms of each slab alone, for up to three pairs of endings. The values are those of the pair with the highest work of separation less the cost of its two cuts, which is the potential's less what the bare slabs gain in DFT. Band edges are those of the unstrained bulk crystals in HSE06, plus any spin–orbit shift from r²SCAN in VASP, lined up by the atoms' potentials in each slab's middle, and followed to the interface along any field there.", "check_against_measurements": {"summary": "The barriers were compared with published measurements on 249 pairs, whatever face was measured and with a pair's two barriers related by its measured gap, and were 0.45 eV off for electrons and 0.53 for holes (root mean square), with the largest misses on wide gaps. Their differences between two substrates under one metal beat predicting none, though for electrons only narrowly without the gaps of over 5 eV, but those between two metals on one substrate didn't: they were 0.44 eV off against 0.38, though 70% of those measured at 0.2 eV or more had the right sign. The works were compared with those of 62 pairs, mostly from liquid drops on ceramics or glass and then raised by 28% (the median by which the solid metals' calculated surface energies exceed their liquids' measured surface tensions), and were 0.76 J/m² too high on average, most of all on nitrides, SiC and diamond, and their differences were worse than predicting none (1.04 against 0.54 J/m²). The dipole is unchecked. Where two metals' barriers were calculated to differ by 0.65 eV or more, the measured difference was typically a third of that, so a ranking of metals is the calculation's, and may not hold in real contacts. The 25 electron barriers that were calculated at 0.6 eV or less, with 1.5 eV or more for holes, were 0.5 eV too low on average. About a fifth of the library was added after this comparison: most of its magnets, ordered alloys and semimetals, every crystal of over 24 atoms, and those with Pr, Nd or a noble gas. Eleven electron barriers with those metals, seven of them Cr's, were then 0.77 eV off, or 0.43 without Cr on BN, which was 2.2 eV too low. Three more were stopped unfinished.", "properties": {"electron barrier": {"bar": "missed, with an error in a change of substrate of 0.63 eV, against a bar of 0.40 and 1.31 for predicting no change", "least_change_taken_as_resolved": "0.65 eV"}, "hole barrier": {"bar": "missed, with an error in a change of substrate of 0.80 eV, against a bar of 0.40 and 1.71 for predicting no change", "least_change_taken_as_resolved": "0.8 eV"}}, "failed": {"a barrier's change between two metals on one substrate": "an error of 0.44 eV, against a bar of 0.40 and 0.38 for predicting no change", "work of separation": "an error in a change of 1.04 J/m², against a bar of 0.45 and 0.54 for predicting no change"}}, "known_limit": "Against measurements of liquid metals on crystals with a gap, this method's works of separation did worse than predicting no change. They are those of ideal, clean faces, and can be many times the measured ones, above all on diamond, SiC and nitrides. Our DFT code often warns that a k-mesh, which is shifted off Γ, lacks the crystal's symmetry. For 107 bulk crystals with that warning, the HSE06 gaps were within 0.1 eV of VASP's. Its effect on the slabs is untested.", "warnings": ["Nothing tests how far the two crystals would react in time, or whether this interface could be grown. Other faces, endings or oxygen contents can give very different values."], "caution": "Some of these results are doubtful; see the notes after them.", "substrate": {"formula": "SrCu2O2", "space_group": "I4_1/amd", "lattice_lengths_A": [5.418, 5.418, 9.833], "face": "(100)", "cells_in_the_ending": 1, "outer_planes_before_relaxing": "Cu, Sr₂Cu₂O₄ at 1.4 Å, Cu₂ at 2.7 Å (the cut goes through a plane of Cu₂, and leaves it partly filled, with Cu)", "on_the_relaxed_bare_face": "each element's outermost atom lies at a depth of 0.0 Å for Cu, 0.4 Å for O and 0.5 Å for Sr", "hse06_gap_eV": 3.09, "r2scan_rvv10_gap_without_spin_orbit_coupling_eV": 2.03, "spin_orbit_coupling_included": true, "bare_ionisation_energy_eV": 4.73, "bare_electron_affinity_eV": 1.64}, "film": {"formula": "Nb2Se3", "space_group": "P2_1/m", "lattice_lengths_A": [6.554, 3.453, 9.237], "face": "(10-1)", "cells_in_the_ending": 1, "outer_planes_before_relaxing": "Se₂, NbSe at 0.6 Å, Nb₂ at 1.8 Å, NbSe at 3.1 Å", "on_the_relaxed_bare_face": "each element's outermost atom lies at a depth of 0.0 Å for Se and 0.9 Å for Nb", "note": "The lattice lengths are the unstrained crystal's, and the bare levels the strained film's.", "bare_work_function_eV": 4.89}, "fit": "3 cells of Nb₂Se₃(10-1) on 2 of SrCu₂O₂(100), with [101] along [001], in 106.6 Å² and 200 atoms; the film is strained by +4.6% and −1.3% in the plane and −0.9% along its normal", "values": {"electron_barrier_eV": 2.17, "hole_barrier_eV": 0.92, "work_of_separation_J_per_m2": 0.74, "shortest_distance_across_A": 2.3, "interface_dipole_eV": 1.09}, "standard_errors": {}, "definitions": {"electron_barrier_eV": "The substrate's conduction edge less the Fermi level.", "hole_barrier_eV": "The Fermi level less the substrate's valence edge.", "work_of_separation_J_per_m2": "The energy to part the interface into two relaxed slabs, with the film still strained.", "shortest_distance_across_A": "The shortest distance between an atom of the substrate and one of the film.", "interface_dipole_eV": "How far joining raises the film's levels against the substrate's, from where a common vacuum level puts them."}, "search": ["the learned potential PET-MAD, with D3's dispersion, relaxed 32 placings, and has a work of separation of 0.88 J/m² for this one", "SrCu₂O₂ ends, before relaxing and in one cell of its face, in Cu, Sr₂Cu₂O₄ at 1.4 Å, Cu₂ at 2.7 Å (the cut goes through a plane of Cu₂, and leaves it partly filled, with Cu)", "Nb₂Se₃ ends, before relaxing and in one cell of its face, in Se₂, NbSe at 0.6 Å, Nb₂ at 1.8 Å, NbSe at 3.1 Å"], "other_endings": [], "bonding": "shortest distance across 2.30 Å (Se–Cu, the film's atom first); contacts within 1.17 times their covalent radii and 0.7 Å of both atoms' shortest: Se–Cu 2.8 per nm² at 2.30–2.51 Å, Nb–Cu 0.9 per nm² at 3.03 Å, Se–Sr 5.6 per nm² at 3.14–3.59 Å", "structure": {"cell_A": [[0.0, 9.833, 0.0], [-10.836, 0.0, 0.0], [0.0, 0.0, 43.2]], "symbols": "Cu Sr Sr Cu Cu O O O O Cu Cu Sr Sr Cu Cu O O O O Cu Cu Sr Sr Cu Cu O O O O Cu Cu Sr Sr Cu Cu O O O O Cu Cu Sr Sr Cu Cu O O O O Cu Cu Sr Sr Cu Cu O O O O Cu Cu Sr Sr Cu Cu O O O O Cu Cu Sr Sr Cu Cu O O O O Cu Cu Sr Sr Cu Cu O O O O Cu Cu Sr Sr Cu Cu O O O O Cu Cu Sr Sr Cu Cu O O O O Cu Cu Sr Sr Cu Cu O O O O Cu Cu Sr Sr Cu Cu O O O O Cu Cu Sr Sr Cu Cu O O O O Cu Se Se Se Nb Nb Nb Nb Se Se Se Se Se Se Nb Nb Nb Nb Se Se Se Se Se Se Nb Nb Nb Nb Se Se Se Se Se Se Nb Nb Nb Nb Se Se Se Se Se Se Nb Nb Nb Nb Se Se Se Se Se Se Nb Nb Nb Nb Se Se Se", "substrate_atoms": 140, "positions_from_the_learned_potential_A": [[-5.42, 0.55, 7.07], [-2.71, 2.34, 7.66], [-5.42, 4.89, 7.63], [-4.05, 8.48, 7.6], [-1.37, 8.47, 7.6], [-5.42, 2.39, 7.53], [-2.71, 4.7, 7.67], [-2.71, 9.7, 7.78], [-0.0, 7.28, 7.77], [-2.71, 5.97, 8.95], [-10.84, 1.54, 9.24], [-5.42, 7.35, 10.32], [-2.71, 9.76, 10.35], [-1.36, 3.64, 10.32], [-4.06, 3.64, 10.32], [-2.71, 7.28, 10.27], [-0.0, 0.03, 10.37], [-5.42, 4.89, 10.36], [-2.71, 2.39, 10.33], [-10.84, 1.19, 11.76], [-2.71, 6.1, 11.67], [-2.71, 2.46, 13.06], [-0.0, 4.92, 13.06], [-4.06, 8.6, 13.06], [-1.35, 8.6, 13.06], [-5.42, 2.47, 13.06], [-2.71, 4.9, 13.06], [-2.71, 0.01, 13.06], [-0.0, 7.36, 13.06], [-2.71, 6.15, 14.42], [-5.42, 1.23, 14.42], [-5.42, 7.37, 15.77], [-2.71, 0.0, 15.77], [-1.35, 3.69, 15.77], [-4.06, 3.69, 15.77], [-2.71, 7.39, 15.77], [-0.0, 9.82, 15.77], [-5.42, 4.93, 15.77], [-2.71, 2.44, 15.77], [-5.42, 1.23, 17.13], [-2.71, 6.15, 17.13], [-2.71, 2.46, 18.48], [-5.42, 4.92, 18.48], [-4.06, 8.6, 18.48], [-1.35, 8.6, 18.48], [-5.42, 2.47, 18.48], [-2.71, 4.9, 18.48], [-2.71, 0.01, 18.48], [-0.0, 7.36, 18.48], [-2.71, 6.15, 19.83], [-5.42, 1.18, 19.77], [-5.42, 7.34, 21.24], [-2.71, 9.81, 21.2], [-1.36, 3.67, 21.21], [-4.06, 3.66, 21.22], [-2.73, 7.35, 21.2], [-0.0, 9.83, 21.16], [-5.42, 4.9, 21.15], [-2.7, 2.42, 21.14], [-5.42, 1.41, 22.32], [-2.69, 6.01, 22.47], [-2.65, 2.39, 24.02], [-5.44, 4.94, 24.05], [-4.06, 8.56, 23.98], [-1.33, 8.64, 23.97], [-5.41, 2.48, 23.79], [-2.6, 4.73, 23.7], [-2.75, 9.77, 23.7], [-10.83, 7.41, 23.76], [-5.42, 0.75, 24.67], [-0.0, 0.55, 7.07], [-8.13, 2.34, 7.66], [-10.84, 4.89, 7.63], [-9.47, 8.48, 7.6], [-6.79, 8.47, 7.6], [-0.0, 2.39, 7.53], [-8.13, 4.7, 7.67], [-8.13, 9.7, 7.78], [-5.42, 7.28, 7.77], [-8.13, 5.97, 8.95], [-5.42, 1.54, 9.24], [-0.0, 7.35, 10.32], [-8.13, 9.76, 10.35], [-6.77, 3.64, 10.32], [-9.48, 3.64, 10.32], [-8.12, 7.28, 10.27], [-5.42, 0.03, 10.37], [-10.84, 4.89, 10.36], [-8.13, 2.39, 10.33], [-5.42, 1.19, 11.76], [-8.13, 6.1, 11.67], [-8.13, 2.46, 13.06], [-5.42, 4.92, 13.06], [-9.48, 8.6, 13.06], [-6.77, 8.6, 13.06], [-10.84, 2.47, 13.06], [-8.13, 4.9, 13.06], [-8.13, 0.01, 13.06], [-5.42, 7.36, 13.06], [-8.13, 6.15, 14.42], [0.0, 1.23, 14.42], [0.0, 7.37, 15.77], [-8.13, 0.0, 15.77], [-6.77, 3.69, 15.77], [-9.48, 3.69, 15.77], [-8.13, 7.39, 15.77], [-5.42, 9.82, 15.77], [-10.84, 4.93, 15.77], [-8.13, 2.44, 15.77], [0.0, 1.23, 17.13], [-8.13, 6.15, 17.13], [-8.13, 2.46, 18.48], [0.0, 4.92, 18.48], [-9.48, 8.6, 18.48], [-6.77, 8.6, 18.48], [-10.84, 2.47, 18.48], [-8.13, 4.9, 18.48], [-8.13, 0.01, 18.48], [-5.42, 7.36, 18.48], [-8.12, 6.15, 19.82], [-0.0, 1.25, 19.84], [-0.0, 7.36, 21.24], [-8.12, 9.81, 21.2], [-6.78, 3.66, 21.22], [-9.48, 3.66, 21.21], [-8.12, 7.35, 21.2], [-5.42, 9.82, 21.14], [-10.83, 4.9, 21.14], [-8.13, 2.42, 21.14], [-10.83, 1.2, 22.55], [-8.14, 6.01, 22.46], [-8.18, 2.39, 24.02], [-10.83, 4.97, 23.92], [-9.5, 8.64, 23.97], [-6.76, 8.56, 23.97], [-10.83, 2.32, 23.98], [-8.18, 4.73, 23.7], [-8.09, 9.77, 23.7], [-5.41, 7.35, 23.78], [-10.83, 0.71, 25.14], [-7.22, 2.89, 36.03], [-9.03, 9.46, 36.13], [-7.22, 6.5, 35.71], [-9.02, 4.71, 35.23], [-9.03, 1.53, 34.46], [-7.23, 8.93, 34.35], [-7.22, 5.76, 33.19], [-9.03, 3.93, 32.88], [-7.22, 1.02, 32.72], [-9.03, 7.73, 32.55], [-7.22, 5.66, 30.29], [-9.04, 2.5, 30.17], [-7.23, 9.45, 29.92], [-9.02, 7.62, 29.6], [-8.97, 4.41, 28.53], [-7.21, 2.03, 28.46], [-7.23, 8.6, 27.56], [-9.03, 6.82, 27.1], [-7.21, 3.88, 26.71], [-9.03, 0.68, 26.83], [-10.83, 2.89, 36.03], [-1.81, 9.46, 36.13], [-10.83, 6.5, 35.71], [-1.8, 4.71, 35.23], [-1.81, 1.53, 34.46], [-0.0, 8.93, 34.35], [-10.83, 5.76, 33.19], [-1.8, 3.93, 32.88], [-10.83, 1.02, 32.72], [-1.8, 7.73, 32.55], [-10.83, 5.66, 30.27], [-1.8, 2.5, 30.17], [-10.83, 9.43, 29.9], [-1.81, 7.62, 29.6], [-1.88, 4.41, 28.53], [-10.84, 2.0, 28.44], [-0.0, 8.62, 27.52], [-1.81, 6.82, 27.1], [-0.0, 3.91, 26.82], [-1.81, 0.68, 26.83], [-3.61, 2.89, 36.03], [-5.42, 9.46, 36.13], [-3.61, 6.5, 35.71], [-5.41, 4.71, 35.23], [-5.42, 1.53, 34.46], [-3.61, 8.93, 34.35], [-3.61, 5.76, 33.19], [-5.42, 3.93, 32.88], [-3.61, 1.02, 32.72], [-5.41, 7.73, 32.55], [-3.62, 5.66, 30.29], [-5.42, 2.5, 30.2], [-3.6, 9.45, 29.92], [-5.41, 7.64, 29.63], [-5.42, 4.38, 28.52], [-3.63, 2.04, 28.46], [-3.61, 8.6, 27.56], [-5.42, 6.82, 27.15], [-3.63, 3.88, 26.71], [-5.42, 0.64, 26.94]], "relaxed_positions_A": [[-5.42, 0.55, 7.07], [-2.71, 2.34, 7.66], [-5.42, 4.89, 7.63], [-4.05, 8.48, 7.6], [-1.37, 8.47, 7.6], [-5.42, 2.39, 7.53], [-2.71, 4.7, 7.67], [-2.71, 9.7, 7.78], [-0.0, 7.28, 7.77], [-2.71, 5.97, 8.95], [-10.84, 1.54, 9.24], [-5.42, 7.35, 10.32], [-2.71, 9.76, 10.35], [-1.36, 3.64, 10.32], [-4.06, 3.64, 10.32], [-2.71, 7.28, 10.27], [-0.0, 0.03, 10.37], [-5.42, 4.89, 10.36], [-2.71, 2.39, 10.33], [-10.84, 1.19, 11.76], [-2.71, 6.1, 11.67], [-2.71, 2.46, 13.06], [0.0, 4.92, 13.06], [-4.06, 8.6, 13.06], [-1.35, 8.6, 13.06], [-5.42, 2.47, 13.06], [-2.71, 4.9, 13.06], [-2.71, 0.01, 13.06], [0.0, 7.36, 13.06], [-2.71, 6.15, 14.42], [-5.42, 1.23, 14.42], [-5.42, 7.37, 15.77], [-2.71, 0.0, 15.77], [-1.35, 3.69, 15.77], [-4.06, 3.69, 15.77], [-2.71, 7.39, 15.77], [0.0, 9.82, 15.77], [-5.42, 4.93, 15.77], [-2.71, 2.44, 15.77], [-5.42, 1.23, 17.13], [-2.71, 6.15, 17.13], [-2.71, 2.46, 18.48], [-5.42, 4.92, 18.48], [-4.06, 8.6, 18.48], [-1.35, 8.6, 18.48], [-5.42, 2.47, 18.48], [-2.71, 4.9, 18.48], [-2.71, 0.01, 18.48], [0.0, 7.36, 18.48], [-2.71, 6.14, 19.84], [-5.42, 1.17, 19.76], [-5.42, 7.34, 21.2], [-2.71, 9.81, 21.17], [-1.36, 3.68, 21.23], [-4.07, 3.66, 21.25], [-2.73, 7.35, 21.21], [-0.0, 9.83, 21.18], [-5.42, 4.9, 21.2], [-2.7, 2.42, 21.2], [-5.42, 1.45, 22.3], [-2.69, 6.0, 22.47], [-2.66, 2.38, 23.97], [-5.43, 4.93, 24.03], [-4.07, 8.53, 23.96], [-1.32, 8.63, 23.97], [-5.42, 2.45, 23.83], [-2.62, 4.72, 23.71], [-2.75, 9.74, 23.73], [-10.83, 7.4, 23.76], [-5.42, 0.68, 24.57], [-0.0, 0.55, 7.07], [-8.13, 2.34, 7.66], [-10.84, 4.89, 7.63], [-9.47, 8.48, 7.6], [-6.79, 8.47, 7.6], [-0.0, 2.39, 7.53], [-8.13, 4.7, 7.67], [-8.13, 9.7, 7.78], [-5.42, 7.28, 7.77], [-8.13, 5.97, 8.95], [-5.42, 1.54, 9.24], [-0.0, 7.35, 10.32], [-8.13, 9.76, 10.35], [-6.77, 3.64, 10.32], [-9.48, 3.64, 10.32], [-8.12, 7.28, 10.27], [-5.42, 0.03, 10.37], [-10.84, 4.89, 10.36], [-8.13, 2.39, 10.33], [-5.42, 1.19, 11.76], [-8.13, 6.1, 11.67], [-8.13, 2.46, 13.06], [-5.42, 4.92, 13.06], [-9.48, 8.6, 13.06], [-6.77, 8.6, 13.06], [-10.84, 2.47, 13.06], [-8.13, 4.9, 13.06], [-8.13, 0.01, 13.06], [-5.42, 7.36, 13.06], [-8.13, 6.15, 14.42], [0.0, 1.23, 14.42], [0.0, 7.37, 15.77], [-8.13, 0.0, 15.77], [-6.77, 3.69, 15.77], [-9.48, 3.69, 15.77], [-8.13, 7.39, 15.77], [-5.42, 9.82, 15.77], [-10.84, 4.93, 15.77], [-8.13, 2.44, 15.77], [0.0, 1.23, 17.13], [-8.13, 6.15, 17.13], [-8.13, 2.46, 18.48], [0.0, 4.92, 18.48], [-9.48, 8.6, 18.48], [-6.77, 8.6, 18.48], [-10.84, 2.47, 18.48], [-8.13, 4.9, 18.48], [-8.13, 0.01, 18.48], [-5.42, 7.36, 18.48], [-8.13, 6.14, 19.84], [-0.0, 1.24, 19.83], [-0.0, 7.37, 21.19], [-8.13, 9.81, 21.17], [-6.77, 3.65, 21.25], [-9.47, 3.68, 21.23], [-8.12, 7.35, 21.21], [-5.42, 9.83, 21.15], [-10.83, 4.91, 21.19], [-8.13, 2.42, 21.2], [-10.84, 1.23, 22.54], [-8.13, 6.0, 22.47], [-8.18, 2.38, 23.97], [-10.83, 4.96, 23.91], [-9.51, 8.63, 23.97], [-6.76, 8.53, 23.95], [-10.83, 2.33, 24.0], [-8.17, 4.72, 23.71], [-8.08, 9.74, 23.73], [-5.41, 7.33, 23.76], [-10.83, 0.69, 25.08], [-7.22, 2.88, 36.05], [-9.03, 9.45, 36.15], [-7.22, 6.48, 35.73], [-9.03, 4.7, 35.25], [-9.03, 1.52, 34.48], [-7.23, 8.92, 34.37], [-7.22, 5.75, 33.21], [-9.03, 3.92, 32.9], [-7.23, 1.01, 32.74], [-9.03, 7.72, 32.57], [-7.22, 5.67, 30.26], [-9.0, 2.53, 30.13], [-7.22, 9.45, 29.9], [-9.0, 7.61, 29.55], [-8.92, 4.48, 28.51], [-7.16, 1.99, 28.44], [-7.22, 8.62, 27.5], [-9.02, 6.83, 27.04], [-7.2, 3.87, 26.72], [-9.04, 0.7, 26.82], [-10.83, 2.88, 36.05], [-1.81, 9.45, 36.15], [-10.83, 6.48, 35.73], [-1.8, 4.7, 35.25], [-1.81, 1.52, 34.48], [-0.0, 8.92, 34.37], [-10.84, 5.75, 33.21], [-1.81, 3.92, 32.9], [-10.84, 1.01, 32.74], [-1.8, 7.72, 32.57], [-10.84, 5.69, 30.21], [-1.84, 2.53, 30.13], [-10.84, 9.41, 29.88], [-1.84, 7.61, 29.55], [-1.92, 4.47, 28.51], [-10.84, 1.94, 28.47], [-0.0, 8.64, 27.46], [-1.82, 6.83, 27.04], [-0.0, 3.9, 26.87], [-1.8, 0.71, 26.82], [-3.61, 2.88, 36.05], [-5.42, 9.45, 36.15], [-3.61, 6.48, 35.73], [-5.41, 4.7, 35.25], [-5.42, 1.52, 34.48], [-3.62, 8.92, 34.37], [-3.61, 5.75, 33.21], [-5.42, 3.92, 32.9], [-3.61, 1.01, 32.74], [-5.42, 7.72, 32.57], [-3.62, 5.67, 30.26], [-5.42, 2.53, 30.19], [-3.62, 9.45, 29.9], [-5.42, 7.63, 29.57], [-5.42, 4.43, 28.52], [-3.67, 1.99, 28.44], [-3.61, 8.62, 27.5], [-5.42, 6.82, 27.09], [-3.64, 3.87, 26.71], [-5.42, 0.67, 26.87]], "largest_force_eV_per_A": 0.046}, "notes_on_the_results": {"warnings": ["SrCu₂O₂'s bare levels, and so the dipole, are those of its partly filled plane, and may be far from a real surface's. So may the line-up, where the crystals hardly bond."]}, "run_times": ["structure search with the learned potential PET-MAD and D3 (200 atoms): 310 s on 16 vCPUs (AMD EPYC).", "r²SCAN+rVV10 potentials and edges of a bulk crystal in our DFT code (10 atoms): 8 s on 16 vCPUs (Intel Xeon).", "HSE06 band edges of a bulk crystal in our DFT code (10 atoms): 11 s on 16 vCPUs (AMD EPYC).", "r²SCAN+rVV10 relaxation of a slab in our DFT code, 3 runs (60 to 200 atoms): 101 to 1,424 s each on 16 vCPUs (AMD EPYC, Intel Xeon).", "r²SCAN+rVV10 single point of a slab in our DFT code (200 atoms): 420 s on 60 vCPUs (AMD EPYC).", "r²SCAN+rVV10 single point of a slab in our DFT code, 2 runs (60 to 140 atoms): 67 to 312 s each on 16 vCPUs (AMD EPYC)."]}